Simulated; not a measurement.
{"formula": "K2Tl12O7", "space_group": "P-3", "property": "orbital make-up of the electronic states", "method": {"name": "r²SCAN+rVV10, with Löwdin's projections of the states", "program": "our DFT code", "known_error": "In our tests on 61 crystals, our DFT code and VASP agreed within 0.05 eV on a centre and 1 point on a share nine times in ten, but another choice of orbitals often changes a share by 10 to 60% of itself, and typically moves a centre by 0.1 eV, or by 0.3 for an early metal's d and 0.7 for a metal's p."}, "notes": ["Our DFT code projects the states on free atoms' orbitals, made orthogonal by Löwdin's method, and our own script averages over energy, so counts and shares are approximate.", "A shell's centre is the mean energy of the middle 80% of its filled states, over all its element's atoms, and its marks are the means around their 10% and 90% points. Its count includes its share of the bonds, so a formally empty shell has one too.", "What a shell has below the lowest energy that is counted, as in the 2s bands of N, O and F, is left out, so its count can be short.", "Energies are from the valence-band top, and states are counted down to −12 eV, or −17 for K 3p and Tl 6s. A shell may have gaps between its marks, so its centre is a mean and needn't be a level. Weight in a distant band can pull a mark far out, and the centre too.", "The shares of the highest filled and the lowest empty state are means over any states that are degenerate with them. Those within 0.3 eV can differ, since a flatter band nearby can outweigh that state.", "The rest of the states lies in shells that aren't named, such as most elements' outer s, or in no orbital, as between the atoms. Most metals' empty p shells aren't projected on, so their neighbours' counts and shares take in part of that weight.", "These states are calculated without spin–orbit coupling, which would split Tl 6p.", "The remaining notes are on the crystal's structure and ground state.", "The gap in r²SCAN+rVV10 is typically 20 to 30% too narrow, by our tests."], "structure": {"cell": {"a": 9.318, "c": 6.349}, "sites": [["K", "2d", "1/3", "2/3", 0.2692], ["Tl", "6g", 0.0491, 0.2368, 0.2375], ["Tl", "6g", 0.1022, 0.478, 0.7774], ["O", "1a", 0, 0, 0], ["O", "6g", 0.1332, 0.7105, 0.005]], "relaxed_in": "r²SCAN+rVV10", "starting_structure": "a guess, made by putting other elements into another crystal's structure, and relaxing or resizing it with learned potentials"}, "values": {"filled_shells": {"K 3p": {"electrons_per_atom": 5.9, "centre_eV": -13.71, "lower_mark_eV": -13.8, "upper_mark_eV": -13.6}, "Tl 6s": {"electrons_per_atom": 1.6, "centre_eV": -4.33, "lower_mark_eV": -6.4, "upper_mark_eV": -0.7}, "Tl 6p": {"electrons_per_atom": 1.0, "centre_eV": -2.96, "lower_mark_eV": -6.5, "upper_mark_eV": -0.8}, "O 2p": {"electrons_per_atom": 4.9, "centre_eV": -2.37, "lower_mark_eV": -5.6, "upper_mark_eV": -0.8}}, "shares_within_0.3_eV_of_the_valence_band_top_percent": {"O 2p": 51, "Tl 6s": 33, "Tl 6p": 14, "the rest": 2}, "shares_within_0.3_eV_of_the_conduction_band_bottom_percent": {"Tl 6p": 76, "Tl 6s": 6, "O 2p": 6, "the rest": 12}, "shares_of_the_highest_filled_state_percent": {"Tl 6s": 42, "O 2p": 42, "Tl 6p": 15, "the rest": 1}, "shares_of_the_lowest_empty_state_percent": {"Tl 6p": 78, "Tl 6s": 7, "O 2p": 4, "the rest": 10}}, "ground_state": {"method": "r²SCAN+rVV10", "program": "our DFT code", "energy_above_hull_meV_per_atom": 0, "magnetic_order": "none"}, "notes_on_the_results": {"notes": ["The highest energy at which K 3p holds most of the states is −13.62 eV, and the next band begins 2.45 eV above that."]}, "run_times": {"this_property": ["Our DFT code, r²SCAN+rVV10 single point with density of states (21 atoms, 36 k-points, 441-point k-mesh for the density of states): 43 s on 16 vCPUs (Intel Xeon)."]}}